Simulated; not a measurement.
{"material": "Fm-3m Rb₂S(111) on P-3m1 Pr₂O₂Se(0001)", "family": "junctions of semiconductors and insulators", "design": {"substrate": "Pr2O2Se", "film": "Rb2S", "fit": 1}, "method": "One abrupt interface between two stoichiometric slabs in vacuum, at 0 K, with the film strained to the substrate. Indices are on the axes of each space group's standard setting. Each crystal was relaxed beforehand in r²SCAN+rVV10 in VASP. The learned potential PET-MAD ranked its faces and endings, and with D3 chose the arrangement, and but for magnetic metals and some other magnets set the film's thinning and inner displacements and each slab's far face, which DFT holds as they are. r²SCAN+rVV10 in our DFT code (PAW, 480 eV, dipole correction) relaxed up to 6 Å on each side of the interface, and the same atoms of each slab alone, for up to three pairs of endings. The values are those of the pair with the highest work of separation less the cost of its two cuts, which is the potential's less what the bare slabs gain in DFT. Band edges are those of the unstrained bulk crystals in HSE06, plus any spin–orbit shift from r²SCAN in VASP, lined up by the atoms' potentials in each slab's middle, and followed to the interface along any field there.", "check_against_measurements": {"summary": "The valence offsets were compared with published measurements on 103 pairs, whatever face was measured, and the conduction offsets on 40, many of them derived from measured gaps. They were 0.91 and 0.93 eV off (root mean square). Half of the valence offsets were within 0.38 eV, but 19 missed by over 1 eV, and the worst by 3.9 eV. Sorted afterwards, those with a face that is said to be made neutral by a partly filled plane, or with a warning of a field, did no better than predicting no change, and those with a gap of over 6 eV were about 1.2 eV off. The work and the dipole are unchecked. About a fifth of the library was added after this comparison: most of its magnets, ordered alloys and semimetals, every crystal of over 24 atoms, and those with Pr, Nd or a noble gas.", "properties": {"valence offset": {"bar": "missed, with a mean error in a change of 0.92 eV, against a bar of 0.35 and 1.76 for predicting no change", "least_change_taken_as_resolved": "0.95 eV"}, "conduction offset": {"bar": "missed, with a mean error in a change of 0.70 eV, against a bar of 0.35 and 1.42 for predicting no change", "least_change_taken_as_resolved": "0.95 eV"}}}, "known_limit": "Our DFT code often warns that a k-mesh, which is shifted off Γ, lacks the crystal's symmetry. For 107 bulk crystals with that warning, the HSE06 gaps were within 0.1 eV of VASP's. Its effect on the slabs is untested.", "warnings": ["The 4f electrons of Pr are held in the core, as for a trivalent atom, by pslibrary's PAW files with an added f projector that was set by agreement with VASP.", "In real Pr₂O₂Se, 4f levels can lie inside this gap, which may then be narrower, and neither code has them.", "Nothing tests how far the two crystals would react in time, or whether this interface could be grown. Other faces, endings or oxygen contents can give very different values."], "substrate": {"formula": "Pr2O2Se", "space_group": "P-3m1", "lattice_lengths_A": [4.028, 4.028, 7.082], "face": "(0001)", "cells_in_the_ending": 1, "outer_planes_before_relaxing": "O, Pr at 0.6 Å, Se at 2.7 Å", "on_the_relaxed_bare_face": "each element's outermost atom lies at a depth of 0.0 Å for O, 0.6 Å for Pr and 2.6 Å for Se", "hse06_gap_eV": 3.0, "r2scan_rvv10_gap_without_spin_orbit_coupling_eV": 2.47, "spin_orbit_coupling_included": true, "bare_ionisation_energy_eV": 4.86, "bare_electron_affinity_eV": 1.85}, "film": {"formula": "Rb2S", "space_group": "Fm-3m", "lattice_lengths_A": [7.717, 7.717, 7.717], "face": "(111)", "cells_in_the_ending": 1, "outer_planes_before_relaxing": "Rb, S at 1.1 Å, Rb at 2.2 Å", "on_the_relaxed_bare_face": "each element's outermost atom lies at a depth of 0.0 Å for Rb and 1.2 Å for S", "note": "The lattice lengths are the unstrained crystal's, and the bare levels the strained film's.", "hse06_gap_eV": 2.96, "r2scan_rvv10_gap_without_spin_orbit_coupling_eV": 2.27, "spin_orbit_coupling_included": true, "bare_ionisation_energy_eV": 3.23, "bare_electron_affinity_eV": 0.27}, "fit": "4 cells of Rb₂S(111) on 7 of Pr₂O₂Se(0001), with [01-1] along [5-4-10], in 98.4 Å² and 165 atoms; the film is strained by −2.3% and −2.3% in the plane and +2.4% along its normal", "values": {"valence_offset_eV": 0.3, "conduction_offset_eV": 0.26, "work_of_separation_J_per_m2": 0.26, "shortest_distance_across_A": 2.9, "interface_dipole_eV": -1.33, "alignment": "staggered (type II), with the lower conduction edge in Pr₂O₂Se and the higher valence edge in Rb₂S"}, "standard_errors": {}, "definitions": {"valence_offset_eV": "The film's valence edge less the substrate's.", "conduction_offset_eV": "The film's conduction edge less the substrate's.", "work_of_separation_J_per_m2": "The energy to part the interface into two relaxed slabs, with the film still strained.", "shortest_distance_across_A": "The shortest distance between an atom of the substrate and one of the film.", "interface_dipole_eV": "How far joining raises the film's levels against the substrate's, from where a common vacuum level puts them."}, "search": ["the learned potential PET-MAD, with D3's dispersion, relaxed 32 placings, and has a work of separation of 0.31 J/m² for this one", "Pr₂O₂Se ends, before relaxing and in one cell of its face, in O, Pr at 0.6 Å, Se at 2.7 Å", "Rb₂S ends, before relaxing and in one cell of its face, in Rb, S at 1.1 Å, Rb at 2.2 Å", "the potential has no spin, and was given La in place of Pr"], "other_endings": [], "bonding": "shortest distance across 2.90 Å (Rb–O, the film's atom first); contacts within 1.17 times their covalent radii and 0.7 Å of both atoms' shortest: Rb–O 3.0 per nm² at 2.90–2.91 Å, S–Pr 1.0 per nm² at 2.97 Å, Rb–Pr 5.1 per nm² at 3.60–4.04 Å", "structure": {"cell_A": [[-2.014, 10.466, 0.0], [-8.057, -6.977, 0.0], [0.0, 0.0, 56.0]], "symbols": "O Pr Se Pr O O Pr Se Pr O O Pr Se Pr O O Pr Se Pr O O Pr Se Pr O O Pr Se Pr O O Pr Se Pr O O Pr Se Pr O O Pr Se Pr O O Pr Se Pr O O Pr Se Pr O O Pr Se Pr O O Pr Se Pr O O Pr Se Pr O O Pr Se Pr O O Pr Se Pr O O Pr Se Pr O O Pr Se Pr O O Pr Se Pr O O Pr Se Pr O O Pr Se Pr O Rb S Rb Rb S Rb Rb S Rb Rb S Rb Rb S Rb Rb S Rb Rb S Rb Rb S Rb Rb S Rb Rb S Rb Rb S Rb Rb S Rb Rb S Rb Rb S Rb Rb S Rb Rb S Rb Rb S Rb Rb S Rb Rb S Rb Rb S Rb", "substrate_atoms": 105, "positions_from_the_learned_potential_A": [[-6.04, -1.16, 6.54], [-4.03, -2.33, 7.1], [-6.04, -3.49, 9.2], [-6.04, -1.16, 11.29], [-4.03, -2.33, 11.9], [-6.04, -1.16, 13.68], [-4.03, -2.33, 14.29], [-6.04, -3.49, 16.33], [-6.04, -1.16, 18.37], [-4.03, -2.33, 18.98], [-6.04, -1.16, 20.76], [-4.04, -2.34, 21.39], [-6.08, -3.52, 23.52], [-5.98, -1.16, 25.47], [-3.99, -2.38, 26.13], [-8.06, 2.32, 6.54], [-6.05, 1.16, 7.1], [-8.06, 0.0, 9.2], [-8.06, 2.33, 11.29], [-6.04, 1.16, 11.9], [-8.06, 2.33, 13.68], [-6.04, 1.16, 14.29], [-8.06, 0.0, 16.33], [-8.06, 2.33, 18.37], [-6.04, 1.16, 18.98], [-8.06, 2.33, 20.76], [-6.04, 1.16, 21.37], [-8.05, -0.02, 23.45], [-8.09, 2.27, 25.46], [-6.04, 1.16, 26.14], [-4.03, 2.32, 6.54], [-2.02, 1.16, 7.1], [-4.03, 0.0, 9.2], [-4.03, 2.33, 11.29], [-2.01, 1.16, 11.9], [-4.03, 2.33, 13.68], [-2.01, 1.16, 14.29], [-4.03, 0.0, 16.33], [-4.03, 2.33, 18.37], [-2.01, 1.16, 18.98], [-4.03, 2.33, 20.76], [-2.01, 1.17, 21.4], [-4.02, 0.02, 23.45], [-4.06, 2.38, 25.46], [-2.13, 1.18, 26.23], [-6.04, 5.81, 6.54], [-4.03, 4.65, 7.1], [-6.04, 3.49, 9.2], [-6.04, 5.81, 11.29], [-4.03, 4.65, 11.9], [-6.04, 5.81, 13.68], [-4.03, 4.65, 14.29], [-6.04, 3.49, 16.33], [-6.04, 5.81, 18.37], [-4.03, 4.65, 18.98], [-6.04, 5.81, 20.76], [-4.02, 4.65, 21.4], [-6.07, 3.49, 23.45], [-6.06, 5.8, 25.52], [-4.0, 4.7, 26.12], [-8.06, -4.65, 6.54], [-8.06, 4.65, 7.1], [-0.0, 0.0, 9.2], [-8.06, -4.65, 11.29], [-8.06, 4.65, 11.9], [-8.06, -4.65, 13.68], [-8.06, 4.65, 14.29], [0.0, 0.0, 16.33], [-8.06, -4.65, 18.37], [-8.06, 4.65, 18.98], [-8.06, -4.65, 20.76], [-8.07, 4.66, 21.4], [-0.01, 0.05, 23.52], [-8.06, -4.65, 26.1], [-8.02, 4.54, 26.23], [-2.02, 5.81, 6.54], [-8.06, -2.33, 7.1], [-2.02, 3.49, 9.2], [-2.01, 5.81, 11.29], [-8.06, -2.33, 11.9], [-2.01, 5.81, 13.68], [-8.06, -2.33, 14.29], [-2.01, 3.49, 16.33], [-2.01, 5.81, 18.37], [-8.06, -2.33, 18.98], [-2.01, 5.81, 20.76], [-8.06, -2.33, 21.4], [-1.97, 3.48, 23.52], [-1.99, 5.81, 25.52], [-7.98, -2.24, 26.23], [-2.02, -1.16, 6.54], [-2.02, 8.14, 7.1], [-4.03, 6.98, 9.2], [-2.01, -1.16, 11.29], [-2.01, 8.14, 11.9], [-2.01, -1.16, 13.68], [-2.01, 8.14, 14.29], [-4.03, 6.98, 16.33], [-2.01, -1.16, 18.37], [-2.01, 8.14, 18.98], [-2.01, -1.16, 20.76], [-2.02, 8.15, 21.4], [-4.03, 6.98, 23.47], [-2.03, -1.14, 25.53], [-2.08, 8.13, 26.12], [-3.01, 1.78, 49.46], [-6.04, 1.2, 48.21], [-4.02, -1.13, 46.99], [-6.03, 1.19, 44.79], [-4.02, -1.13, 43.62], [-3.01, 1.78, 42.45], [-4.02, -1.13, 40.23], [-3.01, 1.77, 39.06], [-6.03, 1.19, 37.89], [-3.01, 1.77, 35.67], [-6.03, 1.19, 34.5], [-4.0, -1.15, 33.35], [-6.03, 1.19, 31.19], [-3.99, -1.16, 30.09], [-3.18, 1.68, 28.86], [-8.05, 3.52, 49.46], [-1.0, -0.54, 48.21], [-9.05, 0.61, 46.99], [-0.99, -0.55, 44.79], [-9.05, 0.61, 43.62], [-8.04, 3.52, 42.45], [-9.05, 0.61, 40.23], [-8.04, 3.52, 39.06], [-1.0, -0.55, 37.89], [-8.04, 3.52, 35.67], [-0.99, -0.55, 34.5], [-9.07, 0.6, 33.35], [-0.96, -0.53, 31.01], [-9.09, 0.57, 30.08], [-7.89, 3.41, 28.86], [-4.02, 7.01, 49.46], [-5.03, -4.03, 48.21], [-5.03, 4.1, 46.99], [-5.02, -4.04, 44.79], [-5.02, 4.1, 43.62], [-4.02, 7.01, 42.45], [-5.02, 4.1, 40.23], [-4.02, 7.01, 39.06], [-5.02, -4.04, 37.89], [-4.02, 7.01, 35.67], [-5.02, -4.04, 34.5], [-5.02, 4.12, 33.35], [-5.08, -4.03, 31.02], [-5.03, 4.14, 30.09], [-4.02, 7.0, 28.73], [-7.04, -1.71, 49.46], [-2.01, 4.69, 48.21], [-8.05, -4.62, 46.99], [-2.0, 4.68, 44.79], [-8.04, -4.62, 43.62], [-7.04, -1.71, 42.45], [-8.04, -4.62, 40.23], [-7.04, -1.72, 39.06], [-2.0, 4.68, 37.89], [-7.04, -1.72, 35.67], [-2.0, 4.68, 34.5], [-8.05, -4.63, 33.34], [-1.99, 4.62, 31.02], [-8.05, -4.64, 29.18], [-7.04, -1.55, 28.86]], "relaxed_positions_A": [[-6.04, -1.16, 6.54], [-4.03, -2.33, 7.1], [-6.04, -3.49, 9.2], [-6.04, -1.16, 11.29], [-4.03, -2.33, 11.9], [-6.04, -1.16, 13.68], [-4.03, -2.33, 14.29], [-6.04, -3.49, 16.33], [-6.04, -1.16, 18.37], [-4.03, -2.33, 18.98], [-6.04, -1.16, 20.76], [-4.03, -2.34, 21.38], [-6.07, -3.52, 23.46], [-5.99, -1.17, 25.37], [-4.0, -2.37, 26.03], [-8.06, 2.32, 6.54], [-6.05, 1.16, 7.1], [-8.06, 0.0, 9.2], [-8.06, 2.33, 11.29], [-6.04, 1.16, 11.9], [-8.06, 2.33, 13.68], [-6.04, 1.16, 14.29], [-8.06, 0.0, 16.33], [-8.06, 2.33, 18.37], [-6.04, 1.16, 18.98], [-8.06, 2.33, 20.76], [-6.04, 1.16, 21.36], [-8.05, -0.01, 23.39], [-8.09, 2.28, 25.37], [-6.04, 1.16, 26.03], [-4.03, 2.32, 6.54], [-2.02, 1.16, 7.1], [-4.03, 0.0, 9.2], [-4.03, 2.33, 11.29], [-2.01, 1.16, 11.9], [-4.03, 2.33, 13.68], [-2.01, 1.16, 14.29], [-4.03, 0.0, 16.33], [-4.03, 2.33, 18.37], [-2.01, 1.16, 18.98], [-4.03, 2.33, 20.76], [-2.01, 1.17, 21.38], [-4.02, 0.01, 23.39], [-4.05, 2.37, 25.37], [-2.13, 1.17, 26.14], [-6.04, 5.81, 6.54], [-4.03, 4.65, 7.1], [-6.04, 3.49, 9.2], [-6.04, 5.81, 11.29], [-4.03, 4.65, 11.9], [-6.04, 5.81, 13.68], [-4.03, 4.65, 14.29], [-6.04, 3.49, 16.33], [-6.04, 5.81, 18.37], [-4.03, 4.65, 18.98], [-6.04, 5.81, 20.76], [-4.02, 4.65, 21.38], [-6.06, 3.49, 23.39], [-6.06, 5.79, 25.43], [-4.0, 4.69, 26.03], [-8.06, -4.65, 6.54], [-8.06, 4.65, 7.1], [-0.0, 0.0, 9.2], [-8.06, -4.65, 11.29], [-8.06, 4.65, 11.9], [-8.06, -4.65, 13.68], [-8.06, 4.65, 14.29], [0.0, 0.0, 16.33], [-8.06, -4.65, 18.37], [-8.06, 4.65, 18.98], [-8.06, -4.65, 20.76], [-8.07, 4.66, 21.38], [-0.01, 0.04, 23.46], [-8.06, -4.65, 26.04], [-8.0, 4.55, 26.14], [-2.02, 5.81, 6.54], [-8.06, -2.33, 7.1], [-2.02, 3.49, 9.2], [-2.01, 5.81, 11.29], [-8.06, -2.33, 11.9], [-2.01, 5.81, 13.68], [-8.06, -2.33, 14.29], [-2.01, 3.49, 16.33], [-2.01, 5.81, 18.37], [-8.06, -2.33, 18.98], [-2.01, 5.81, 20.76], [-8.06, -2.34, 21.38], [-1.97, 3.48, 23.46], [-1.99, 5.81, 25.42], [-8.0, -2.22, 26.13], [-2.02, -1.16, 6.54], [-2.02, 8.14, 7.1], [-4.03, 6.98, 9.2], [-2.01, -1.16, 11.29], [-2.01, 8.14, 11.9], [-2.01, -1.16, 13.68], [-2.01, 8.14, 14.29], [-4.03, 6.98, 16.33], [-2.01, -1.16, 18.37], [-2.01, 8.14, 18.98], [-2.01, -1.16, 20.76], [-2.02, 8.15, 21.38], [-4.03, 6.98, 23.4], [-2.03, -1.14, 25.42], [-2.06, 8.14, 26.03], [-3.01, 1.77, 49.46], [-6.04, 1.2, 48.2], [-4.02, -1.14, 46.99], [-6.03, 1.19, 44.79], [-4.02, -1.14, 43.62], [-3.01, 1.77, 42.45], [-4.02, -1.14, 40.23], [-3.01, 1.77, 39.06], [-6.03, 1.19, 37.89], [-3.01, 1.77, 35.67], [-6.03, 1.19, 34.49], [-4.0, -1.16, 33.35], [-6.03, 1.18, 31.2], [-3.99, -1.17, 30.1], [-3.2, 1.66, 28.79], [-8.05, 3.51, 49.46], [-1.01, -0.55, 48.2], [-9.06, 0.61, 46.99], [-1.0, -0.56, 44.79], [-9.05, 0.6, 43.62], [-8.05, 3.51, 42.45], [-9.05, 0.6, 40.23], [-8.05, 3.51, 39.06], [-1.0, -0.56, 37.89], [-8.05, 3.51, 35.67], [-1.0, -0.56, 34.49], [-9.08, 0.6, 33.35], [-0.96, -0.51, 31.0], [-9.09, 0.59, 30.1], [-7.87, 3.4, 28.8], [-4.02, 7.0, 49.46], [-5.03, -4.04, 48.2], [-5.03, 4.1, 46.99], [-5.03, -4.05, 44.79], [-5.03, 4.09, 43.62], [-4.02, 7.0, 42.45], [-5.03, 4.09, 40.23], [-4.02, 7.0, 39.06], [-5.03, -4.04, 37.89], [-4.02, 7.0, 35.67], [-5.03, -4.05, 34.49], [-5.02, 4.12, 33.35], [-5.1, -4.04, 31.0], [-5.02, 4.13, 30.1], [-4.02, 7.0, 28.7], [-7.04, -1.72, 49.46], [-2.01, 4.68, 48.2], [-8.05, -4.62, 46.99], [-2.0, 4.67, 44.79], [-8.05, -4.63, 43.62], [-7.04, -1.72, 42.45], [-8.05, -4.63, 40.23], [-7.04, -1.72, 39.06], [-2.0, 4.68, 37.89], [-7.04, -1.72, 35.67], [-2.0, 4.67, 34.49], [-8.05, -4.63, 33.37], [-1.98, 4.61, 31.0], [-8.05, -4.64, 29.01], [-7.04, -1.52, 28.79]], "largest_force_eV_per_A": 0.04}, "run_times": ["structure search with the learned potential PET-MAD and D3 (165 atoms): 146 s on 16 vCPUs (AMD EPYC).", "r²SCAN+rVV10 potentials and edges of a bulk crystal in our DFT code, 2 runs (3 to 5 atoms): 4 to 7 s each on 16 vCPUs (AMD EPYC).", "HSE06 band edges of a bulk crystal in our DFT code (5 atoms): 22 s on 16 vCPUs (AMD EPYC).", "HSE06 band edges of a bulk crystal in our DFT code (3 atoms): 5 s on 16 vCPUs (AMD EPYC).", "r²SCAN+rVV10 relaxation of a slab in our DFT code, 3 runs (60 to 165 atoms): 54 to 606 s each on 16 vCPUs (AMD EPYC, Intel Xeon).", "r²SCAN+rVV10 single point of a slab in our DFT code, 3 runs (60 to 165 atoms): 34 to 215 s each on 16 vCPUs (Intel Xeon)."]}